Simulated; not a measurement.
{"formula": "LaPdAl4Ge2", "space_group": "R-3m", "property": "plasma frequency and Fermi velocity", "method": {"name": "r²SCAN", "program": "The DFT code and BoltzTraP2 26.3.1", "known_error": "In our tests on 28 metals, its plasma frequencies missed the measured ones by 13% in the median and were mostly too high, most of all in the magnets Fe and FeSn, at 1.7 and 2.6 times the measured."}, "notes": ["BoltzTraP2 interpolated the bands from 438 irreducible k-points. The sums over the Fermi surface are at 300 K, without spin–orbit coupling. The plasma frequency is Drude's, unscreened. All electrons are taken to have one mean free path λ, which isn't calculated. Correlations that make electrons heavier are left out."], "structure": {"cell": {"a": 4.196, "c": 32.165}, "sites": [["La", "3a", 0, 0, 0], ["Pd", "3b", 0, 0, 0.5], ["Al", "6c", 0, 0, 0.1903], ["Al", "6c", 0, 0, 0.4217], ["Ge", "6c", 0, 0, 0.2737]], "relaxed_in": "r²SCAN", "starting_structure": "a guess, made by putting other elements into another crystal's structure, and relaxing or resizing it with learned potentials"}, "values": {"plasma_frequency_eV": 3.43, "rms_fermi_velocity_1e5_m_per_s": 6.84, "resistivity_times_mean_free_path_1e-16_ohm_m2": 30.5, "lowest_plasma_frequency_eV": 2.29, "highest_plasma_frequency_eV": 3.87, "resistivity_times_mean_free_path_along_best_axis_1e-16_ohm_m2": 24.0, "resistivity_times_mean_free_path_along_worst_axis_1e-16_ohm_m2": 65.4}, "ground_state": {"method": "r²SCAN", "program": "dft", "energy_above_hull_meV_per_atom": 0, "magnetic_order": "none"}, "notes_on_the_results": {"notes": ["The plasma frequency is 3.87 eV in the ab plane and 2.29 along c, with a root mean square of 3.43. On their own k-mesh, these sums have 0.20 states per eV and atom at the Fermi level.", "The resistivity times λ is 24.0 × 10⁻¹⁶ Ω m² in the ab plane and 65.4 along c, with a harmonic mean of 30.5."]}, "run_times": {"this_property": ["r²SCAN single point with band energies, 2 runs (8 atoms, 338 k-points): 15 s (bands at 66 k-points) and 18 s (bands at 130 k-points) on 4 vCPUs (AMD EPYC).", "r²SCAN single point with band energies, 3 runs (8 atoms, 338 k-points): from 11 s to 14 s (both of those: bands at 320 k-points) on 16 vCPUs (AMD EPYC), summing to 38 s.", "BoltzTraP2, band interpolation and Boltzmann transport, 3 runs (8 atoms, 4 bands): from 7 s (66 irreducible k-points) to 9 s (438 irreducible k-points) on 4 vCPUs, summing to 23 s.", "Together these used 14 vCPU-minutes."]}}